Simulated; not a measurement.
{"material": "Pnma LaLuO₃(100) on F-43m BAs(110)", "family": "junctions of semiconductors and insulators", "design": {"substrate": "BAs", "film": "LaLuO3", "fit": 1}, "method": "One abrupt interface between two stoichiometric slabs in vacuum, at 0 K, with the film strained to the substrate. Indices are on the axes of each space group's standard setting. Each crystal was relaxed beforehand in r²SCAN+rVV10 in VASP. The learned potential PET-MAD ranked its faces and endings, and with D3 chose the arrangement, and but for magnetic metals and some other magnets set the film's thinning and inner displacements and each slab's far face, which DFT holds as they are. r²SCAN+rVV10 in our DFT code (PAW, 480 eV, dipole correction) relaxed up to 6 Å on each side of the interface, and the same atoms of each slab alone, for up to three pairs of endings. The values are those of the pair with the highest work of separation less the cost of its two cuts, which is the potential's less what the bare slabs gain in DFT. Band edges are those of the unstrained bulk crystals in HSE06, plus any spin–orbit shift from r²SCAN in VASP, lined up by the atoms' potentials in each slab's middle, and followed to the interface along any field there.", "check_against_measurements": {"summary": "The valence offsets were compared with published measurements on 103 pairs, whatever face was measured, and the conduction offsets on 40, many of them derived from measured gaps. They were 0.91 and 0.93 eV off (root mean square). Half of the valence offsets were within 0.38 eV, but 19 missed by over 1 eV, and the worst by 3.9 eV. Sorted afterwards, those with a face that is said to be made neutral by a partly filled plane, or with a warning of a field, did no better than predicting no change, and those with a gap of over 6 eV were about 1.2 eV off. The work and the dipole are unchecked. About a fifth of the library was added after this comparison: most of its magnets, ordered alloys and semimetals, every crystal of over 24 atoms, and those with Pr, Nd or a noble gas.", "properties": {"valence offset": {"bar": "missed, with a mean error in a change of 0.92 eV, against a bar of 0.35 and 1.76 for predicting no change", "least_change_taken_as_resolved": "0.95 eV"}, "conduction offset": {"bar": "missed, with a mean error in a change of 0.70 eV, against a bar of 0.35 and 1.42 for predicting no change", "least_change_taken_as_resolved": "0.95 eV"}}}, "known_limit": "Where our DFT code holds a lanthanide's 4f shell in the core, it uses pslibrary's PAW files with an added f projector. That projector was set by agreement with VASP, so a repeat in VASP isn't wholly independent. Our DFT code often warns that a k-mesh, which is shifted off Γ, lacks the crystal's symmetry. For 107 bulk crystals with that warning, the HSE06 gaps were within 0.1 eV of VASP's. Its effect on the slabs is untested.", "warnings": ["The 4f electrons of Lu are held in the core, as for a trivalent atom, by pslibrary's PAW files with an added f projector that was set by agreement with VASP.", "Nothing tests how far the two crystals would react in time, or whether this interface could be grown. Other faces, endings or oxygen contents can give very different values."], "caution": "Some of these results are doubtful; see the notes after them.", "substrate": {"formula": "BAs", "space_group": "F-43m", "lattice_lengths_A": [4.78, 4.78, 4.78], "face": "(110)", "cells_in_the_ending": 1, "outer_planes_before_relaxing": "BAs, BAs at 1.7 Å", "on_the_relaxed_bare_face": "each element's outermost atom lies at a depth of 0.0 Å for As and 0.5 Å for B", "hse06_gap_eV": 1.75, "r2scan_rvv10_gap_without_spin_orbit_coupling_eV": 1.34, "spin_orbit_coupling_included": true, "bare_ionisation_energy_eV": 5.45, "bare_electron_affinity_eV": 3.69}, "film": {"formula": "LaLuO3", "space_group": "Pnma", "lattice_lengths_A": [5.956, 8.295, 5.778], "face": "(100)", "cells_in_the_ending": 1, "outer_planes_before_relaxing": "O₂, LaLu₂O at 1.0 Å, LaO at 1.5 Å, O₂ at 2.3 Å", "on_the_relaxed_bare_face": "each element's outermost atom lies at a depth of 0.0 Å for O, 0.7 Å for La and 0.9 Å for Lu", "note": "The lattice lengths are the unstrained crystal's, and the bare levels the strained film's.", "hse06_gap_eV": 6.56, "r2scan_rvv10_gap_without_spin_orbit_coupling_eV": 5.11, "spin_orbit_coupling_included": true, "bare_ionisation_energy_eV": 6.6, "bare_electron_affinity_eV": 0.04}, "fit": "1 cell of LaLuO₃(100) on 3 of BAs(110), with [001] along [1-1-2], in 48.5 Å² and 154 atoms; the film is strained by +1.3% and −0.2% in the plane and −0.5% along its normal", "values": {"valence_offset_eV": -3.36, "conduction_offset_eV": 1.44, "work_of_separation_J_per_m2": 1.53, "shortest_distance_across_A": 1.42, "interface_dipole_eV": -2.21, "alignment": "straddling (type I), with the lower conduction edge in BAs and the higher valence edge in BAs"}, "standard_errors": {}, "definitions": {"valence_offset_eV": "The film's valence edge less the substrate's.", "conduction_offset_eV": "The film's conduction edge less the substrate's.", "work_of_separation_J_per_m2": "The energy to part the interface into two relaxed slabs, with the film still strained.", "shortest_distance_across_A": "The shortest distance between an atom of the substrate and one of the film.", "interface_dipole_eV": "How far joining raises the film's levels against the substrate's, from where a common vacuum level puts them."}, "search": ["the learned potential PET-MAD, with D3's dispersion, relaxed 32 placings, and has a work of separation of 1.73 J/m² for this one", "BAs ends, before relaxing and in one cell of its face, in BAs, BAs at 1.7 Å", "LaLuO₃ ends, before relaxing and in one cell of its face, in O₂, LaLu₂O at 1.0 Å, LaO at 1.5 Å, O₂ at 2.3 Å"], "other_endings": [], "bonding": "shortest distance across 1.42 Å (O–B, the film's atom first); contacts within 1.17 times their covalent radii and 0.7 Å of both atoms' shortest: O–B 4.1 per nm² at 1.42–1.44 Å, Lu–As 4.1 per nm² at 2.79–2.95 Å, La–As 4.1 per nm² at 3.04–3.30 Å", "structure": {"cell_A": [[3.38, 4.78, 0.0], [-6.761, 4.78, 0.0], [0.0, 0.0, 57.6]], "symbols": "B As B As B As B As B As B As B As B As B As B As B As B As B As B As B As B As B As B As B As B As B As B As B As B As B As B As B As B As B As B As B As B As B As B As B As B As B As B As B As B As B As B As O O La O Lu Lu O La O O O O La O Lu Lu O La O O O O La O Lu Lu O La O O O O La O Lu Lu O La O O O O La O Lu Lu O La O O O O La O Lu Lu O La O O O O La O Lu Lu O La O O", "substrate_atoms": 84, "positions_from_the_learned_potential_A": [[-1.69, 6.9, 7.72], [-3.38, 5.9, 7.19], [-3.38, 9.56, 9.02], [-5.07, 3.61, 9.04], [-1.69, 7.16, 10.74], [-3.38, 5.97, 10.72], [-3.38, 4.78, 12.41], [-1.69, 8.37, 12.41], [-1.69, 7.17, 14.1], [-3.38, 5.98, 14.1], [-3.38, 4.78, 15.79], [-5.07, 3.59, 15.79], [-1.69, 7.17, 17.48], [-3.38, 5.98, 17.48], [-3.38, 9.56, 19.17], [-5.07, 3.59, 19.17], [-1.69, 7.17, 20.86], [-3.38, 5.98, 20.86], [-3.38, 4.78, 22.55], [-5.07, 3.59, 22.55], [-1.69, 7.17, 24.24], [-3.38, 5.98, 24.24], [-3.38, 4.77, 25.9], [-1.69, 8.36, 25.93], [-1.68, 7.14, 27.6], [-3.4, 5.98, 27.59], [-3.41, 4.6, 29.02], [-1.71, 8.29, 29.3], [-5.07, 6.9, 7.72], [-0.0, 1.12, 7.19], [-0.0, 4.78, 9.02], [1.69, 3.61, 9.04], [-5.07, 7.16, 10.74], [0.0, 1.19, 10.72], [0.0, 0.0, 12.41], [1.69, 3.59, 12.41], [1.69, 2.39, 14.1], [0.0, 1.2, 14.1], [0.0, 0.0, 15.79], [1.69, 3.59, 15.79], [-5.07, 7.17, 17.48], [0.0, 1.2, 17.48], [-0.0, 4.78, 19.17], [1.69, 3.59, 19.17], [1.69, 2.39, 20.86], [0.0, 1.2, 20.86], [0.0, 0.0, 22.55], [1.69, 3.59, 22.55], [-5.07, 7.17, 24.24], [-0.0, 1.2, 24.24], [3.36, 4.76, 25.94], [1.67, 3.57, 25.92], [-5.11, 7.11, 27.56], [-0.04, 1.17, 27.62], [3.25, 4.71, 29.35], [1.69, 3.32, 29.29], [-1.69, 2.12, 7.72], [-0.0, 5.9, 7.19], [-3.38, 4.78, 9.02], [-1.69, 3.61, 9.04], [-1.69, 2.38, 10.74], [0.0, 5.97, 10.72], [0.0, 4.78, 12.41], [-1.69, 3.59, 12.41], [-1.69, 2.39, 14.1], [0.0, 5.98, 14.1], [0.0, 4.78, 15.79], [-1.69, 3.59, 15.79], [-1.69, 2.39, 17.48], [0.0, 5.98, 17.48], [-3.38, 4.78, 19.17], [-1.69, 3.59, 19.17], [-1.69, 2.39, 20.86], [0.0, 5.98, 20.86], [0.0, 4.78, 22.55], [-1.69, 3.59, 22.55], [-1.69, 2.39, 24.24], [-0.0, 5.98, 24.24], [0.01, 4.8, 25.95], [-1.68, 3.6, 25.92], [-1.66, 2.44, 27.61], [0.05, 6.0, 27.66], [0.19, 4.83, 29.42], [-1.67, 3.68, 29.32], [-0.53, 4.33, 50.41], [-3.68, 6.56, 50.4], [1.69, 3.64, 49.74], [-3.69, 3.21, 49.88], [-4.84, 4.99, 49.52], [-1.62, 2.72, 49.52], [0.37, 1.78, 49.35], [-1.61, 6.15, 49.43], [1.21, 5.62, 48.39], [-3.05, 8.64, 48.39], [-1.4, 3.7, 47.7], [-4.01, 5.53, 47.69], [-0.02, 1.23, 46.93], [-1.24, 6.68, 46.92], [-3.31, 7.32, 46.63], [0.06, 4.94, 46.63], [1.35, 3.17, 46.39], [-3.29, 3.78, 46.28], [1.5, 6.06, 45.42], [-2.74, 9.05, 45.42], [-1.05, 4.27, 44.8], [-3.56, 6.05, 44.8], [1.78, 3.79, 43.91], [-3.74, 3.16, 43.91], [-5.03, 4.92, 43.63], [-1.65, 2.53, 43.63], [0.44, 1.9, 43.35], [-1.69, 6.05, 43.35], [1.13, 5.57, 42.46], [-3.11, 8.56, 42.46], [-1.42, 3.78, 41.84], [-3.93, 5.57, 41.84], [-0.0, 1.27, 40.94], [-1.24, 6.68, 40.95], [-3.34, 7.31, 40.66], [0.04, 4.92, 40.66], [1.33, 3.16, 40.38], [-3.29, 3.79, 40.39], [1.5, 6.06, 39.49], [-2.74, 9.05, 39.49], [-1.05, 4.27, 38.87], [-3.56, 6.05, 38.88], [1.78, 3.79, 37.98], [-3.74, 3.16, 37.98], [-5.03, 4.92, 37.7], [-1.65, 2.53, 37.7], [0.44, 1.9, 37.42], [-1.69, 6.05, 37.42], [1.13, 5.57, 36.53], [-3.11, 8.56, 36.53], [-1.43, 3.77, 35.93], [-3.95, 5.54, 35.9], [0.03, 1.3, 34.89], [-1.28, 6.64, 34.96], [-3.35, 7.29, 34.79], [0.01, 4.89, 34.83], [1.39, 3.24, 34.69], [-3.27, 3.76, 34.41], [1.35, 5.97, 33.5], [-2.8, 8.89, 33.39], [-1.05, 4.17, 32.96], [-3.64, 6.06, 32.94], [1.66, 3.8, 32.27], [-3.68, 3.21, 32.18], [-5.14, 5.05, 31.77], [-1.52, 2.29, 31.73], [0.46, 1.94, 32.53], [-1.58, 6.14, 31.76], [0.42, 5.51, 30.66], [-0.25, 0.57, 30.6]], "relaxed_positions_A": [[-1.69, 6.9, 7.72], [-3.38, 5.9, 7.19], [-3.38, 9.56, 9.02], [-5.07, 3.61, 9.04], [-1.69, 7.16, 10.74], [-3.38, 5.97, 10.72], [-3.38, 4.78, 12.41], [-1.69, 8.37, 12.41], [-1.69, 7.17, 14.1], [-3.38, 5.98, 14.1], [-3.38, 4.78, 15.79], [-5.07, 3.59, 15.79], [-1.69, 7.17, 17.48], [-3.38, 5.98, 17.48], [-3.38, 9.56, 19.17], [-5.07, 3.59, 19.17], [-1.69, 7.17, 20.86], [-3.38, 5.98, 20.86], [-3.38, 4.78, 22.55], [-5.07, 3.59, 22.55], [-1.69, 7.17, 24.24], [-3.38, 5.98, 24.24], [-3.37, 4.75, 25.9], [-1.7, 8.36, 25.93], [-1.67, 7.14, 27.59], [-3.4, 5.99, 27.57], [-3.4, 4.57, 28.98], [-1.72, 8.29, 29.35], [-5.07, 6.9, 7.72], [-0.0, 1.12, 7.19], [-0.0, 4.78, 9.02], [1.69, 3.61, 9.04], [-5.07, 7.16, 10.74], [0.0, 1.19, 10.72], [0.0, 0.0, 12.41], [1.69, 3.59, 12.41], [1.69, 2.39, 14.1], [0.0, 1.2, 14.1], [0.0, 0.0, 15.79], [1.69, 3.59, 15.79], [-5.07, 7.17, 17.48], [0.0, 1.2, 17.48], [0.0, 4.78, 19.17], [1.69, 3.59, 19.17], [1.69, 2.39, 20.86], [0.0, 1.2, 20.86], [0.0, 0.0, 22.55], [1.69, 3.59, 22.55], [-5.07, 7.17, 24.24], [0.0, 1.2, 24.24], [3.36, 4.77, 25.94], [1.68, 3.57, 25.92], [-5.12, 7.11, 27.56], [-0.04, 1.16, 27.65], [3.26, 4.71, 29.38], [1.7, 3.35, 29.29], [-1.69, 2.12, 7.72], [-0.0, 5.9, 7.19], [-3.38, 4.78, 9.02], [-1.69, 3.61, 9.04], [-1.69, 2.38, 10.74], [0.0, 5.97, 10.72], [0.0, 4.78, 12.41], [-1.69, 3.59, 12.41], [-1.69, 2.39, 14.1], [0.0, 5.98, 14.1], [0.0, 4.78, 15.79], [-1.69, 3.59, 15.79], [-1.69, 2.39, 17.48], [0.0, 5.98, 17.48], [-3.38, 4.78, 19.17], [-1.69, 3.59, 19.17], [-1.69, 2.39, 20.86], [0.0, 5.98, 20.86], [0.0, 4.78, 22.55], [-1.69, 3.59, 22.55], [-1.69, 2.39, 24.24], [0.0, 5.98, 24.24], [0.02, 4.79, 25.95], [-1.67, 3.6, 25.93], [-1.67, 2.43, 27.6], [0.06, 5.99, 27.67], [0.18, 4.84, 29.45], [-1.65, 3.69, 29.37], [-0.56, 4.33, 50.44], [-3.72, 6.56, 50.44], [1.66, 3.65, 49.78], [-3.72, 3.22, 49.91], [-4.88, 5.0, 49.56], [-1.66, 2.72, 49.56], [0.34, 1.79, 49.39], [-1.64, 6.16, 49.46], [1.18, 5.63, 48.42], [-3.08, 8.64, 48.43], [-1.43, 3.7, 47.74], [-4.04, 5.54, 47.73], [-0.05, 1.23, 46.97], [-1.27, 6.69, 46.96], [-3.34, 7.33, 46.67], [0.02, 4.94, 46.66], [1.32, 3.18, 46.42], [-3.32, 3.78, 46.32], [1.47, 6.06, 45.46], [-2.77, 9.06, 45.46], [-1.08, 4.27, 44.84], [-3.6, 6.06, 44.84], [1.74, 3.79, 43.95], [-3.77, 3.16, 43.95], [-5.06, 4.92, 43.67], [-1.68, 2.53, 43.67], [0.41, 1.9, 43.38], [-1.72, 6.06, 43.39], [1.1, 5.57, 42.49], [-3.14, 8.57, 42.49], [-1.45, 3.79, 41.88], [-3.97, 5.57, 41.88], [-0.04, 1.27, 40.98], [-1.28, 6.68, 40.99], [-3.37, 7.31, 40.7], [0.01, 4.92, 40.7], [1.3, 3.16, 40.42], [-3.33, 3.79, 40.43], [1.47, 6.06, 39.53], [-2.77, 9.06, 39.53], [-1.08, 4.27, 38.91], [-3.6, 6.06, 38.91], [1.74, 3.79, 38.02], [-3.77, 3.16, 38.02], [-5.06, 4.92, 37.74], [-1.68, 2.53, 37.74], [0.41, 1.9, 37.45], [-1.72, 6.06, 37.46], [1.1, 5.57, 36.56], [-3.14, 8.57, 36.57], [-1.46, 3.75, 35.97], [-4.0, 5.55, 35.93], [-0.02, 1.32, 34.94], [-1.32, 6.63, 34.97], [-3.4, 7.3, 34.83], [-0.02, 4.89, 34.87], [1.35, 3.25, 34.74], [-3.31, 3.76, 34.46], [1.29, 5.97, 33.54], [-2.82, 8.9, 33.46], [-1.07, 4.15, 33.02], [-3.69, 6.11, 32.96], [1.61, 3.79, 32.3], [-3.69, 3.26, 32.21], [-5.2, 5.05, 31.86], [-1.56, 2.28, 31.78], [0.4, 1.94, 32.58], [-1.58, 6.16, 31.86], [0.39, 5.53, 30.69], [-0.25, 0.53, 30.67]], "largest_force_eV_per_A": 0.079}, "notes_on_the_results": {"warnings": ["The joined cell has rearranged, moving an atom of O in LaLuO₃ by 1.6 Å, and another search could end elsewhere."]}, "run_times": ["structure search with the learned potential PET-MAD and D3 (154 atoms): 468 s on 16 vCPUs (AMD EPYC).", "r²SCAN+rVV10 potentials and edges of a bulk crystal in our DFT code (2 atoms): 4 s on 16 vCPUs (AMD EPYC).", "HSE06 band edges of a bulk crystal in our DFT code (2 atoms): 8 s on 16 vCPUs (Intel Xeon).", "r²SCAN+rVV10 potentials and edges of a bulk crystal in our DFT code (20 atoms): 13 s on 16 vCPUs (AMD EPYC).", "HSE06 band edges of a bulk crystal in our DFT code (20 atoms): 108 s on 60 vCPUs (AMD EPYC).", "r²SCAN+rVV10 relaxation of a slab in our DFT code, 2 runs (70 to 154 atoms): 367 to 3,775 s each on 16 vCPUs (Intel Xeon).", "r²SCAN+rVV10 single point of a slab in our DFT code, 2 runs (70 to 154 atoms): 223 to 963 s each on 16 vCPUs (AMD EPYC).", "r²SCAN+rVV10 relaxation of a slab in our DFT code (84 atoms): 66 s on 16 vCPUs (AMD EPYC).", "r²SCAN+rVV10 single point of a slab in our DFT code (84 atoms): 89 s on 16 vCPUs (AMD EPYC)."]}